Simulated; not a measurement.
{"series": "Substitutional Mo at the 1/2⟨111⟩ 71° mixed dislocation in bcc elements", "what_changes": "the host", "about": "These values are gathered from the members' own records, and the series may have further members that aren't given here. A pair of members is compared in the methods that have both. The methods disagree on it if two put it in opposite orders, each by more than any stated margin, and it's otherwise too close to tell if one is within that margin. Signs are counted likewise. A percentage is null where the mean size is within the margin. Agreement between methods doesn't show that they're right.", "quantities": [{"quantity": "the binding energy at the best place found, in eV (positive for attraction)", "methods_and_checks": ["Plane-wave PAW DFT, on periodic arrays of dislocations 1 to 4 nm apart. PBEsol relaxed the structures, or RPBE those of Fe, Co and Ni, and the other methods are single points. This kind of calculation narrowly missed its check against measurements. r²SCAN gave 9 of 13 bindings within a factor of 1.5 (median error 18%), while H in Al, N in Fe, O in Ta and Ag in Al were 36 to 70% too weak. Differences between like cases had 13 of 16 signs right, but a median error of 53%, where 50% was allowed. That covers only the hosts Al, Fe, Ni, Cu, Ag, Ta and W."], "members": [{"member": "Nb", "PBEsol": 0.03, "r²SCAN": 0.02, "RPBE": 0.04}, {"member": "Ta", "PBEsol": 0.12, "r²SCAN": 0.13, "RPBE": 0.14}, {"member": "W", "PBEsol": 0.12, "r²SCAN": 0.11, "RPBE": 0.11}], "agreement": {"margin": 0.03, "all methods": {"on_each_member's_sign": {"agree": 2, "disagree": 0, "too_close_to_tell": 1}, "on_each_pair's_order": {"agree": 2, "disagree": 0, "too_close_to_tell": 1}}, "r²SCAN against PBEsol": {"on_each_member's_sign": {"agree": 2, "disagree": 0, "too_close_to_tell": 1}, "on_each_pair's_order": {"agree": 2, "disagree": 0, "too_close_to_tell": 1}, "mean_difference": -0.00333, "mean_absolute_difference_as_percent_of_the_mean_size": 11.1, "mean_absolute_difference_in_changes_between_members_as_percent_of_their_mean_size": 22.2}, "RPBE against PBEsol": {"on_each_member's_sign": {"agree": 2, "disagree": 0, "too_close_to_tell": 1}, "on_each_pair's_order": {"agree": 2, "disagree": 0, "too_close_to_tell": 1}, "mean_difference": 0.00667, "mean_absolute_difference_as_percent_of_the_mean_size": 14.8, "mean_absolute_difference_in_changes_between_members_as_percent_of_their_mean_size": 33.3}}}]}